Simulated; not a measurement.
{"step": "SiOCH(CH2N(CH3)2)(CH3)* → dmap* + Si*", "abbreviations": {"dmap": "1-dimethylamino-2-propoxide, C5H12NO"}, "face": "NiSi(111)", "method": "r²SCAN+rVV10 single points in two plane-wave PAW programs, our DFT code and VASP 6.6.1 (at 600 eV, mostly on its GW or hard potentials, with real-space projectors and from a rough start in RPBE), on a saddle and the minima on its two sides, as rev-vdW-DF2 made them from a learned potential's path. They share the slab of 90 atoms, the k-mesh and the smearing. Both values are without spin, so that they can be compared. rev-vdW-DF2 found no moment at the saddle, though r²SCAN may have a lower, magnetic state. The minima needn't be the lowest states of the reactants and products, and a star marks what is adsorbed. This tests the programs, and says nothing of the functional's own error.", "bonded": {"before": "N to 1 Si; O to 1 Si; Si to 1 Ni and 2 Si", "top": "N to 1 Si; O to 1 Si; Si to 1 Ni and 2 Si", "after": "N to 1 Si; O to 1 Si; Si to 2 Ni and 3 Si"}, "top_above_the_minimum_before_it_eV": {"our DFT code": 0.024, "VASP": 0.021, "difference": "0.003 eV, of values near zero"}, "top_above_the_minimum_after_it_eV": {"our DFT code": 1.068, "VASP": 1.07, "difference": "0.002 eV, 0.2% of their mean size"}, "run_times": ["r²SCAN+rVV10 single point on a slab in our DFT code, with a search for lower electronic states, 3 runs (110 atoms): 149 to 461 s each on 16 vCPUs (AMD EPYC, Intel Xeon)."]}